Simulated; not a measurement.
{"material": "Cmcm SrSn(010) on F-43m GaAs(110)", "family": "metals on semiconductors and insulators", "design": {"substrate": "GaAs", "film": "SrSn", "fit": 1}, "method": "One abrupt interface between two stoichiometric slabs in vacuum, at 0 K, with the film strained to the substrate. Indices are on the axes of each space group's standard setting. Each crystal was relaxed beforehand in r²SCAN+rVV10 in VASP. The learned potential PET-MAD ranked its faces and endings, and with D3 chose the arrangement, and but for magnetic metals and some other magnets set the film's thinning and inner displacements and each slab's far face, which DFT holds as they are. r²SCAN+rVV10 in our DFT code (PAW, 480 eV, dipole correction) relaxed up to 6 Å on each side of the interface, and the same atoms of each slab alone, for up to three pairs of endings. The values are those of the pair with the highest work of separation less the cost of its two cuts, which is the potential's less what the bare slabs gain in DFT. Band edges are those of the unstrained bulk crystals in HSE06, plus any spin–orbit shift from r²SCAN in VASP, lined up by the atoms' potentials in each slab's middle, and followed to the interface along any field there.", "check_against_measurements": {"summary": "The barriers were compared with published measurements on 249 pairs, whatever face was measured and with a pair's two barriers related by its measured gap, and were 0.45 eV off for electrons and 0.53 for holes (root mean square), with the largest misses on wide gaps. Their differences between two substrates under one metal beat predicting none, though for electrons only narrowly without the gaps of over 5 eV, but those between two metals on one substrate didn't: they were 0.44 eV off against 0.38, though 70% of those measured at 0.2 eV or more had the right sign. The works were compared with those of 62 pairs, mostly from liquid drops on ceramics or glass and then raised by 28% (the median by which the solid metals' calculated surface energies exceed their liquids' measured surface tensions), and were 0.76 J/m² too high on average, most of all on nitrides, SiC and diamond, and their differences were worse than predicting none (1.04 against 0.54 J/m²). The dipole is unchecked. Where two metals' barriers were calculated to differ by 0.65 eV or more, the measured difference was typically a third of that, so a ranking of metals is the calculation's, and may not hold in real contacts. The 25 electron barriers that were calculated at 0.6 eV or less, with 1.5 eV or more for holes, were 0.5 eV too low on average. About a fifth of the library was added after this comparison: most of its magnets, ordered alloys and semimetals, every crystal of over 24 atoms, and those with Pr, Nd or a noble gas. Eleven electron barriers with those metals, seven of them Cr's, were then 0.77 eV off, or 0.43 without Cr on BN, which was 2.2 eV too low. Three more were stopped unfinished.", "properties": {"electron barrier": {"bar": "missed, with an error in a change of substrate of 0.63 eV, against a bar of 0.40 and 1.31 for predicting no change", "least_change_taken_as_resolved": "0.65 eV"}, "hole barrier": {"bar": "missed, with an error in a change of substrate of 0.80 eV, against a bar of 0.40 and 1.71 for predicting no change", "least_change_taken_as_resolved": "0.8 eV"}}, "failed": {"a barrier's change between two metals on one substrate": "an error of 0.44 eV, against a bar of 0.40 and 0.38 for predicting no change", "work of separation": "an error in a change of 1.04 J/m², against a bar of 0.45 and 0.54 for predicting no change"}}, "known_limit": "Against measurements of liquid metals on crystals with a gap, this method's works of separation did worse than predicting no change. They are those of ideal, clean faces, and can be many times the measured ones, above all on diamond, SiC and nitrides. Our DFT code often warns that a k-mesh, which is shifted off Γ, lacks the crystal's symmetry. For 107 bulk crystals with that warning, the HSE06 gaps were within 0.1 eV of VASP's. Its effect on the slabs is untested.", "warnings": ["Nothing tests how far the two crystals would react in time, or whether this interface could be grown. Other faces, endings or oxygen contents can give very different values."], "substrate": {"formula": "GaAs", "space_group": "F-43m", "lattice_lengths_A": [5.65, 5.65, 5.65], "face": "(110)", "cells_in_the_ending": 1, "outer_planes_before_relaxing": "GaAs, GaAs at 2.0 Å", "on_the_relaxed_bare_face": "each element's outermost atom lies at a depth of 0.0 Å for As and 0.7 Å for Ga", "hse06_gap_eV": 1.31, "r2scan_rvv10_gap_without_spin_orbit_coupling_eV": 1.02, "spin_orbit_coupling_included": true, "bare_ionisation_energy_eV": 5.17, "bare_electron_affinity_eV": 3.86}, "film": {"formula": "SrSn", "space_group": "Cmcm", "lattice_lengths_A": [5.071, 12.067, 4.5], "face": "(010)", "cells_in_the_ending": 1, "outer_planes_before_relaxing": "Sr, Sn at 0.7 Å, Sn at 2.6 Å", "on_the_relaxed_bare_face": "each element's outermost atom lies at a depth of 0.0 Å for Sr and 0.5 Å for Sn", "note": "The lattice lengths are the unstrained crystal's, and the bare levels the strained film's.", "bare_work_function_eV": 2.07}, "fit": "4 cells of SrSn(010) on 4 of GaAs(110), with [101] along [1-1-2], in 90.3 Å² and 128 atoms; the film is strained by +3.1% and −4.0% in the plane and +0.5% along its normal", "values": {"electron_barrier_eV": 0.4, "hole_barrier_eV": 0.91, "work_of_separation_J_per_m2": 0.82, "shortest_distance_across_A": 3.08, "interface_dipole_eV": -2.19}, "standard_errors": {}, "definitions": {"electron_barrier_eV": "The substrate's conduction edge less the Fermi level.", "hole_barrier_eV": "The Fermi level less the substrate's valence edge.", "work_of_separation_J_per_m2": "The energy to part the interface into two relaxed slabs, with the film still strained.", "shortest_distance_across_A": "The shortest distance between an atom of the substrate and one of the film.", "interface_dipole_eV": "How far joining raises the film's levels against the substrate's, from where a common vacuum level puts them."}, "search": ["the learned potential PET-MAD, with D3's dispersion, relaxed 32 placings, and has a work of separation of 0.73 J/m² for this one", "GaAs ends, before relaxing and in one cell of its face, in GaAs, GaAs at 2.0 Å", "SrSn ends, before relaxing and in one cell of its face, in Sr, Sn at 0.7 Å, Sn at 2.6 Å"], "other_endings": [], "bonding": "shortest distance across 3.08 Å (Sr–As, the film's atom first); contacts within 1.17 times their covalent radii and 0.7 Å of both atoms' shortest: Sr–As 5.5 per nm² at 3.08–3.44 Å, Sr–Ga 4.4 per nm² at 3.30–3.61 Å", "structure": {"cell_A": [[3.995, 5.65, 0.0], [-11.985, 5.65, 0.0], [0.0, 0.0, 48.0]], "symbols": "Ga As Ga As Ga As Ga As Ga As Ga As Ga As Ga As Ga As Ga As Ga As Ga As Ga As Ga As Ga As Ga As Ga As Ga As Ga As Ga As Ga As Ga As Ga As Ga As Ga As Ga As Ga As Ga As Ga As Ga As Ga As Ga As Ga As Ga As Ga As Ga As Ga As Ga As Ga As Ga As Ga As Ga As Ga As Ga As Ga As Ga As Ga As Ga As Sr Sn Sn Sr Sr Sn Sn Sr Sr Sn Sn Sr Sr Sn Sn Sr Sr Sn Sn Sr Sr Sn Sn Sr Sr Sn Sn Sr Sr Sn Sn Sr", "substrate_atoms": 96, "positions_from_the_learned_potential_A": [[-6.0, 8.07, 7.53], [-8.0, 6.88, 6.86], [-7.99, 5.66, 9.02], [-6.0, 9.9, 9.12], [-5.99, 8.46, 11.11], [-7.99, 7.04, 11.08], [-7.99, 5.65, 13.1], [-5.99, 9.89, 13.1], [-5.99, 8.47, 15.09], [-7.99, 7.06, 15.09], [-7.99, 5.65, 17.09], [-5.99, 9.89, 17.09], [-5.99, 8.47, 19.09], [-7.99, 7.06, 19.09], [-7.99, 5.65, 21.09], [-5.99, 9.89, 21.09], [-5.99, 8.47, 23.08], [-7.99, 7.06, 23.08], [-7.99, 5.6, 25.03], [-6.0, 9.86, 25.09], [-5.94, 8.39, 27.06], [-7.98, 7.02, 27.04], [-8.01, 5.21, 28.62], [-6.05, 9.71, 29.18], [-2.0, 8.07, 7.53], [-4.0, 6.88, 6.86], [-4.0, 5.66, 9.02], [-6.0, 4.25, 9.12], [-2.0, 8.46, 11.11], [-4.0, 7.04, 11.08], [-3.99, 5.65, 13.1], [-5.99, 4.24, 13.1], [-2.0, 8.47, 15.09], [-3.99, 7.06, 15.09], [-3.99, 5.65, 17.09], [-5.99, 4.24, 17.09], [-2.0, 8.47, 19.09], [-3.99, 7.06, 19.09], [-3.99, 5.65, 21.09], [-5.99, 4.24, 21.09], [-2.0, 8.47, 23.08], [-3.99, 7.06, 23.08], [-4.0, 5.67, 25.09], [-5.98, 4.22, 25.1], [-2.06, 8.46, 27.11], [-3.99, 6.97, 27.15], [-4.08, 5.84, 29.44], [-5.98, 4.07, 29.24], [-9.99, 8.07, 7.53], [-0.01, 1.23, 6.86], [-0.0, 0.01, 9.02], [1.99, 4.25, 9.12], [-9.99, 8.46, 11.11], [-0.0, 1.39, 11.08], [-11.98, 5.65, 13.1], [2.0, 4.24, 13.1], [2.0, 2.82, 15.09], [0.0, 1.41, 15.09], [0.0, 0.0, 17.09], [2.0, 4.24, 17.09], [2.0, 2.82, 19.09], [0.0, 1.41, 19.09], [3.99, 5.65, 21.09], [2.0, 4.24, 21.09], [2.0, 2.82, 23.08], [-0.0, 1.41, 23.08], [-7.99, 11.29, 25.04], [2.0, 4.23, 25.1], [-9.95, 8.46, 27.11], [-0.03, 1.5, 27.02], [-8.0, 10.97, 28.53], [2.05, 4.07, 29.27], [-2.0, 2.42, 7.53], [-0.01, 6.88, 6.86], [-0.0, 5.66, 9.02], [-2.0, 4.25, 9.12], [-2.0, 2.81, 11.11], [-0.0, 7.04, 11.08], [0.0, 5.65, 13.1], [-2.0, 4.24, 13.1], [-2.0, 2.82, 15.09], [-0.0, 7.06, 15.09], [-0.0, 5.65, 17.09], [-2.0, 4.24, 17.09], [-2.0, 2.82, 19.09], [0.0, 7.06, 19.09], [0.0, 5.65, 21.09], [-2.0, 4.24, 21.09], [-2.0, 2.82, 23.08], [-0.0, 7.06, 23.08], [0.01, 5.68, 25.09], [-1.99, 4.26, 25.08], [-2.02, 2.97, 27.14], [0.02, 7.12, 27.12], [0.03, 5.3, 28.71], [-2.03, 4.2, 29.27], [1.41, 5.74, 41.14], [-0.59, 2.92, 40.63], [-1.09, 5.04, 38.65], [-3.09, 2.21, 37.93], [-1.08, 5.07, 35.11], [-3.05, 2.21, 34.62], [1.34, 5.88, 32.56], [-0.49, 2.97, 31.66], [-4.58, 8.57, 41.14], [-6.58, 5.75, 40.63], [-7.08, 7.87, 38.65], [-9.08, 5.04, 37.93], [-7.1, 7.87, 35.17], [-9.09, 5.07, 34.59], [-4.59, 8.58, 32.74], [-6.42, 5.76, 31.8], [-3.58, 4.33, 41.14], [-1.59, 7.16, 40.63], [-6.09, 3.63, 38.65], [-4.09, 6.45, 37.93], [-6.08, 3.59, 35.16], [-4.12, 6.44, 34.61], [-3.56, 4.31, 32.73], [-1.83, 7.2, 31.38], [-9.58, 7.16, 41.14], [-7.58, 9.98, 40.63], [-0.09, 0.8, 38.65], [1.91, 3.62, 37.93], [-0.09, 0.83, 35.13], [1.9, 3.66, 34.42], [-9.55, 7.07, 32.58], [-7.65, 9.91, 31.82]], "relaxed_positions_A": [[-6.0, 8.07, 7.53], [-8.0, 6.88, 6.86], [-7.99, 5.66, 9.02], [-6.0, 9.9, 9.12], [-5.99, 8.46, 11.11], [-7.99, 7.04, 11.08], [-7.99, 5.65, 13.1], [-5.99, 9.89, 13.1], [-5.99, 8.47, 15.09], [-7.99, 7.06, 15.09], [-7.99, 5.65, 17.09], [-5.99, 9.89, 17.09], [-5.99, 8.47, 19.09], [-7.99, 7.06, 19.09], [-7.99, 5.65, 21.09], [-5.99, 9.89, 21.09], [-5.99, 8.47, 23.08], [-7.99, 7.06, 23.08], [-7.98, 5.6, 25.04], [-6.0, 9.85, 25.09], [-5.94, 8.38, 27.06], [-7.98, 7.01, 27.05], [-8.0, 5.19, 28.65], [-6.05, 9.68, 29.17], [-2.0, 8.07, 7.53], [-4.0, 6.88, 6.86], [-4.0, 5.66, 9.02], [-6.0, 4.25, 9.12], [-2.0, 8.46, 11.11], [-4.0, 7.04, 11.08], [-3.99, 5.65, 13.1], [-5.99, 4.24, 13.1], [-2.0, 8.47, 15.09], [-3.99, 7.06, 15.09], [-3.99, 5.65, 17.09], [-5.99, 4.24, 17.09], [-2.0, 8.47, 19.09], [-3.99, 7.06, 19.09], [-3.99, 5.65, 21.09], [-5.99, 4.24, 21.09], [-2.0, 8.47, 23.08], [-3.99, 7.06, 23.08], [-4.0, 5.67, 25.1], [-5.98, 4.21, 25.09], [-2.07, 8.47, 27.12], [-3.98, 6.95, 27.16], [-4.04, 5.82, 29.47], [-5.96, 4.07, 29.24], [-9.99, 8.07, 7.53], [-0.01, 1.23, 6.86], [-0.0, 0.01, 9.02], [1.99, 4.25, 9.12], [-9.99, 8.46, 11.11], [-0.0, 1.39, 11.08], [-11.98, 5.65, 13.1], [2.0, 4.24, 13.1], [2.0, 2.82, 15.09], [0.0, 1.41, 15.09], [0.0, 0.0, 17.09], [2.0, 4.24, 17.09], [2.0, 2.82, 19.09], [0.0, 1.41, 19.09], [3.99, 5.65, 21.09], [2.0, 4.24, 21.09], [2.0, 2.82, 23.08], [0.0, 1.41, 23.08], [-7.99, 11.28, 25.05], [2.0, 4.23, 25.11], [-9.95, 8.46, 27.12], [-0.03, 1.49, 27.01], [-7.99, 10.95, 28.51], [2.05, 4.07, 29.26], [-2.0, 2.42, 7.53], [-0.01, 6.88, 6.86], [-0.0, 5.66, 9.02], [-2.0, 4.25, 9.12], [-2.0, 2.81, 11.11], [-0.0, 7.04, 11.08], [0.0, 5.65, 13.1], [-2.0, 4.24, 13.1], [-2.0, 2.82, 15.09], [0.0, 7.06, 15.09], [0.0, 5.65, 17.09], [-2.0, 4.24, 17.09], [-2.0, 2.82, 19.09], [0.0, 7.06, 19.09], [0.0, 5.65, 21.09], [-2.0, 4.24, 21.09], [-2.0, 2.82, 23.08], [0.0, 7.06, 23.08], [0.01, 5.67, 25.1], [-2.0, 4.26, 25.07], [-2.02, 2.96, 27.14], [0.02, 7.13, 27.12], [0.03, 5.32, 28.75], [-2.02, 4.18, 29.25], [1.4, 5.76, 41.15], [-0.6, 2.94, 40.65], [-1.1, 5.06, 38.67], [-3.1, 2.23, 37.94], [-1.09, 5.06, 35.11], [-3.09, 2.19, 34.63], [1.36, 5.91, 32.52], [-0.52, 2.98, 31.66], [-4.59, 8.59, 41.15], [-6.59, 5.76, 40.65], [-7.1, 7.88, 38.67], [-9.09, 5.05, 37.94], [-7.11, 7.88, 35.18], [-9.09, 5.09, 34.63], [-4.61, 8.62, 32.75], [-6.41, 5.77, 31.84], [-3.6, 4.35, 41.15], [-1.6, 7.17, 40.65], [-6.1, 3.64, 38.67], [-4.1, 6.46, 37.94], [-6.09, 3.6, 35.17], [-4.12, 6.44, 34.61], [-3.54, 4.31, 32.71], [-1.82, 7.24, 31.46], [-9.59, 7.17, 41.15], [-7.59, 10.0, 40.65], [-0.11, 0.82, 38.67], [1.89, 3.64, 37.94], [-0.1, 0.83, 35.11], [1.88, 3.65, 34.36], [-9.55, 7.05, 32.55], [-7.65, 9.88, 31.82]], "largest_force_eV_per_A": 0.035}, "run_times": ["structure search with the learned potential PET-MAD and D3 (128 atoms): 189 s on 16 vCPUs (Intel Xeon).", "r²SCAN+rVV10 potentials and edges of a bulk crystal in our DFT code (2 atoms): 9 s on 16 vCPUs (Intel Xeon).", "HSE06 band edges of a bulk crystal in our DFT code (2 atoms): 11 s on 16 vCPUs (Intel Xeon).", "r²SCAN+rVV10 relaxation of a slab in our DFT code, 2 runs (96 to 128 atoms): 74 to 362 s each on 16 vCPUs (AMD EPYC).", "r²SCAN+rVV10 single point of a slab in our DFT code (128 atoms): 281 s on 60 vCPUs (Intel Xeon).", "r²SCAN+rVV10 single point of a slab in our DFT code (96 atoms): 337 s on 16 vCPUs (AMD EPYC).", "r²SCAN+rVV10 relaxation of a slab in our DFT code (32 atoms): 87 s on 16 vCPUs (AMD EPYC).", "r²SCAN+rVV10 single point of a slab in our DFT code (32 atoms): 160 s on 16 vCPUs (AMD EPYC)."]}